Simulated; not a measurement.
{"series": "Adsorption of compounds of Ru on Ge(100)-(2×1), with one Cl on each dimer atom", "what_changes": "the ligands", "about": "These values are gathered from the members' own records, and the series may have further members that aren't given here. A pair of members is compared in the methods that have both. The methods disagree on it if two put it in opposite orders, each by more than any stated margin, and it's otherwise too close to tell if one is within that margin. Signs are counted likewise. A percentage is null where the mean size is within the margin. Agreement between methods doesn't show that they're right.", "quantities": [{"quantity": "adsorption energy, in eV", "methods_and_checks": ["Plane-wave PAW DFT, with one adsorbate in a periodic slab's cell. A learned potential proposed the poses, r²SCAN+rVV10 relaxed the best, and the other functionals took its lowest structure, which they relaxed again on metals and left as it was elsewhere, so another form may be lower in them. Each value is for the lowest structure found in which the adsorbate stays whole, counted from the clean slab and the free adsorbate, and is negative for binding. A member that reacted in every start, or in effect in its lowest structure, is missing. Reactions weren't searched for and no barrier was calculated, so a member with no remark on a lower product may be only metastable too. Members can also differ in their cell, as each one's coverage shows, and unlike surfaces in their slab's thickness and in how fully they're ended."], "members": [{"member": "RuO4", "note": "0.8 per nm²; O bonded to the surface's Ge at 1.81 Å, with 1 Ge–Ge and 1 Ge–Cl bonds of the slab opened; the search also met a lower product of a reaction, at -1.96 eV in r²SCAN+rVV10; its class is unchecked against measurements", "r²SCAN+rVV10": -0.87, "rev-vdW-DF2": -0.62, "RPBE-D3": -0.3, "HSE06-D3": -1.4, "ωB97M-V": -2.03}, {"member": "RuCp2", "note": "0.8 per nm²; no bond to the surface; its class is unchecked against measurements; its own record has a doubt", "r²SCAN+rVV10": -0.59, "rev-vdW-DF2": -0.51, "RPBE-D3": -0.51, "HSE06-D3": -0.56}, {"member": "Ru(EtCp)2", "note": "0.8 per nm²; no bond to the surface; its class is unchecked against measurements; its own record has a doubt", "r²SCAN+rVV10": -0.7, "rev-vdW-DF2": -0.66, "RPBE-D3": -0.65, "HSE06-D3": -0.71}], "agreement": {"margin": 0.05, "all methods": {"on_each_member's_sign": {"agree": 3, "disagree": 0}, "on_each_pair's_order": {"agree": 1, "disagree": 2}}, "rev-vdW-DF2 against r²SCAN+rVV10": {"on_each_member's_sign": {"agree": 3, "disagree": 0}, "on_each_pair's_order": {"agree": 2, "disagree": 0, "too_close_to_tell": 1}, "mean_difference": 0.123, "mean_absolute_difference_as_percent_of_the_mean_size": 17.1, "mean_absolute_difference_in_changes_between_members_as_percent_of_their_mean_size": 75.0}, "RPBE-D3 against r²SCAN+rVV10": {"on_each_member's_sign": {"agree": 3, "disagree": 0}, "on_each_pair's_order": {"agree": 1, "disagree": 2}, "mean_difference": 0.233, "mean_absolute_difference_as_percent_of_the_mean_size": 32.4, "mean_absolute_difference_in_changes_between_members_as_percent_of_their_mean_size": 185.7}, "HSE06-D3 against r²SCAN+rVV10": {"on_each_member's_sign": {"agree": 3, "disagree": 0}, "on_each_pair's_order": {"agree": 3, "disagree": 0}, "mean_difference": -0.17, "mean_absolute_difference_as_percent_of_the_mean_size": 26.4, "mean_absolute_difference_in_changes_between_members_as_percent_of_their_mean_size": 200.0}}}]}